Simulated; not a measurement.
{"formula": "BaSr3Bi4O12", "space_group": "P1", "property": "orbital make-up of the electronic states", "method": {"name": "r²SCAN, with Löwdin's projections of the states", "program": "our DFT code", "known_error": "In our tests on 61 crystals, our DFT code and VASP agreed within 0.05 eV on a centre and 1 point on a share nine times in ten, but another choice of orbitals often changes a share by 10 to 60% of itself, and typically moves a centre by 0.1 eV, or by 0.3 for an early metal's d and 0.7 for a metal's p."}, "notes": ["Our DFT code projects the states on free atoms' orbitals, made orthogonal by Löwdin's method, and our own script averages over energy, so counts and shares are approximate.", "A shell's centre is the mean energy of the middle 80% of its filled states, over all its element's atoms, and its marks are the means around their 10% and 90% points. Its count includes its share of the bonds, so a formally empty shell has one too.", "What a shell has below the lowest energy that is counted, as in the 2s bands of N, O and F, is left out, so its count can be short.", "Energies are from the valence-band top, and states are counted down to −12 eV, or −17 for Ba 5p and Bi 6s. A shell may have gaps between its marks, so its centre is a mean and needn't be a level. Weight in a distant band can pull a mark far out, and the centre too.", "The shares of the highest filled and the lowest empty state are means over any states that are degenerate with them. Those within 0.3 eV can differ, since a flatter band nearby can outweigh that state.", "The rest of the states lies in shells that aren't named, such as most elements' outer s, or in no orbital, as between the atoms. Most metals' empty p shells aren't projected on, so their neighbours' counts and shares take in part of that weight.", "The empty d shells of Ba and Sr are projected on for the shares, and not for the counts.", "The d shells of Ba and Sr are wide enough to take in part of the neighbours' states, so their weight in the filled states can be too high.", "These states are calculated without spin–orbit coupling, which would split Ba 5p and Bi 6p."], "values": {"filled_shells": {"Ba 5p": {"electrons_per_atom": 5.9, "centre_eV": -11.57, "lower_mark_eV": -11.7, "upper_mark_eV": -10.6}, "Bi 6s": {"electrons_per_atom": 1.4, "centre_eV": -8.95, "lower_mark_eV": -11.0, "upper_mark_eV": -1.5}, "Bi 6p": {"electrons_per_atom": 1.2, "centre_eV": -4.53, "lower_mark_eV": -6.1, "upper_mark_eV": -2.9}, "O 2p": {"electrons_per_atom": 5.1, "centre_eV": -2.71, "lower_mark_eV": -5.4, "upper_mark_eV": -1.6}}, "shares_within_0.3_eV_of_the_valence_band_top_percent": {"O 2p": 72, "Bi 6s": 21, "Bi 6p": 2, "Sr 4d": 1, "the rest": 4}, "shares_within_0.3_eV_of_the_conduction_band_bottom_percent": {"O 2p": 46, "Bi 6s": 27, "Bi 6p": 16, "Sr 4d": 2, "Ba 5d": 1, "the rest": 8}, "shares_of_the_highest_filled_state_percent": {"O 2p": 74, "Bi 6s": 21, "Bi 6p": 1, "Sr 4d": 1, "the rest": 3}, "shares_of_the_lowest_empty_state_percent": {"O 2p": 45, "Bi 6s": 26, "Bi 6p": 17, "Sr 4d": 2, "Ba 5d": 1, "the rest": 9}}, "structure": {"cell": {"a": 6.004, "b": 6.134, "c": 8.571, "alpha": 89.85, "beta": 89.69, "gamma": 89.89}, "sites": [["Ba", "1a", -0.0007, 0.0023, -0.0005], ["Sr", "1a", 0.0189, 0.0865, 0.4987], ["Sr", "1a", 0.4919, 0.5795, 0.4994], ["Sr", "1a", 0.5197, 0.4894, 0.0008], ["Bi", "1a", 0.004, 0.5364, 0.7451], ["Bi", "1a", 0.0041, 0.5384, 0.2549], ["Bi", "1a", 0.5071, 0.0342, 0.7452], ["Bi", "1a", 0.5079, 0.0353, 0.2562], ["O", "1a", 0.1049, 0.5514, 0.9818], ["O", "1a", 0.1949, 0.8154, 0.6885], ["O", "1a", 0.224, 0.841, 0.3061], ["O", "1a", 0.2801, 0.3317, 0.6903], ["O", "1a", 0.3116, 0.3153, 0.31], ["O", "1a", 0.4349, 0.0763, 0.0163], ["O", "1a", 0.6103, 0.9912, 0.4926], ["O", "1a", 0.6903, 0.7443, 0.2023], ["O", "1a", 0.7165, 0.7264, 0.7978], ["O", "1a", 0.7916, 0.235, 0.2175], ["O", "1a", 0.8018, 0.2577, 0.7923], ["O", "1a", 0.9026, 0.5005, 0.5075]], "relaxed_in": "r²SCAN", "starting_structure": "a guess, made by putting other elements into another crystal's structure, and relaxing or resizing it with learned potentials"}, "ground_state": {"method": "r²SCAN", "program": "our DFT code", "energy_above_hull_meV_per_atom": 6, "magnetic_order": "none"}, "notes_on_the_results": {"notes": ["The highest energy at which Ba 5p holds most of the states is −11.43 eV, with no empty range between that and the next filled states.", "The remaining notes are on the crystal's structure and ground state.", "At its size, the gap in r²SCAN is typically 20 to 40% too narrow, by our tests, and can be under half the real one."]}, "run_times": {"this_property": ["Our DFT code, r²SCAN single point with density of states, 2 runs (20 atoms, 100 k-points, 567-point k-mesh for the density of states): 2.3 to 2.5 min each on 16 vCPUs (AMD EPYC).", "Of these, the runs added for the analysis of the shells (methods run: r²SCAN) used 40 vCPU-minutes.", "Of these, the runs added for the analysis of the band edges (methods run: r²SCAN) used 37 vCPU-minutes.", "A calculation may also rest on runs that weren't added for it."]}}